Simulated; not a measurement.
{"series": "added HX (3.0 per nm², or 1/2 for each (1×1) cell of the unreconstructed face), on bare wurtzite ZnO(10-10)", "what_changes": "the halogen X", "about": "These values are gathered from the members' own records, and the series may have further members that aren't given here. A pair of members is compared in the methods that have both. The methods disagree on it if two put it in opposite orders, each by more than any stated margin, and it's otherwise too close to tell if one is within that margin. Signs are counted likewise. A percentage is null where the mean size is within the margin. Agreement between methods doesn't show that they're right.", "quantities": [{"quantity": "the mean energy of HX(g) → HX(surface, split or whole), in eV", "methods_and_checks": ["r²SCAN+rVV10, on the lowest structures that a search on learned potentials and DFT's relaxations found. A mean or a change counts from the starting surface. RPBE, rev-vdW-DF2 and HSE06 are single points on the r²SCAN+rVV10 structures and lattice, and of those only rev-vdW-DF2 has dispersion. The cell keeps the untreated lattice, so a modified layer can be strained. Energies have no zero-point, thermal or spin–orbit terms, and none is a barrier. These values haven't been checked against measurements."], "members": [{"member": "F", "note": "The added atoms lie on the surface, and break none of its back bonds. Still whole: 0 of the 4 HF.", "r²SCAN+rVV10": -1.73, "RPBE": -1.27, "rev-vdW-DF2": -1.55, "HSE06": -1.57}, {"member": "Cl", "note": "The added atoms lie on the surface, and break none of its back bonds. Still whole: 0 of the 4 HCl.", "r²SCAN+rVV10": -2.32, "RPBE": -1.73, "rev-vdW-DF2": -2.08, "HSE06": -2.11}, {"member": "Br", "note": "The added atoms lie on the surface, and break none of its back bonds. Still whole: 0 of the 4 HBr.", "r²SCAN+rVV10": -2.55, "RPBE": -1.91, "rev-vdW-DF2": -2.3, "HSE06": -2.32}], "agreement": {"margin": 0.03, "all methods": {"on_each_member's_sign": {"agree": 3, "disagree": 0}, "on_each_pair's_order": {"agree": 3, "disagree": 0}}, "RPBE against r²SCAN+rVV10": {"on_each_member's_sign": {"agree": 3, "disagree": 0}, "on_each_pair's_order": {"agree": 3, "disagree": 0}, "mean_difference": 0.563, "mean_absolute_difference_as_percent_of_the_mean_size": 25.6, "mean_absolute_difference_in_changes_between_members_as_percent_of_their_mean_size": 22.0}, "rev-vdW-DF2 against r²SCAN+rVV10": {"on_each_member's_sign": {"agree": 3, "disagree": 0}, "on_each_pair's_order": {"agree": 3, "disagree": 0}, "mean_difference": 0.223, "mean_absolute_difference_as_percent_of_the_mean_size": 10.2, "mean_absolute_difference_in_changes_between_members_as_percent_of_their_mean_size": 8.5}, "HSE06 against r²SCAN+rVV10": {"on_each_member's_sign": {"agree": 3, "disagree": 0}, "on_each_pair's_order": {"agree": 3, "disagree": 0}, "mean_difference": 0.2, "mean_absolute_difference_as_percent_of_the_mean_size": 9.1, "mean_absolute_difference_in_changes_between_members_as_percent_of_their_mean_size": 8.5}}}, {"quantity": "the rise of the vacuum level over the slab's inside, in eV", "methods_and_checks": ["r²SCAN+rVV10, on the lowest structures that a search on learned potentials and DFT's relaxations found. A mean or a change counts from the starting surface. RPBE, rev-vdW-DF2 and HSE06 are single points on the r²SCAN+rVV10 structures and lattice, and of those only rev-vdW-DF2 has dispersion. The cell keeps the untreated lattice, so a modified layer can be strained. Energies have no zero-point, thermal or spin–orbit terms, and none is a barrier. These values haven't been checked against measurements."], "members": [{"member": "F", "r²SCAN+rVV10": 1.13, "RPBE": 1.13, "rev-vdW-DF2": 1.08, "HSE06": 1.21}, {"member": "Cl", "r²SCAN+rVV10": 0.42, "RPBE": 0.48, "rev-vdW-DF2": 0.36, "HSE06": 0.51}, {"member": "Br", "r²SCAN+rVV10": 0.39, "RPBE": 0.43, "rev-vdW-DF2": 0.3, "HSE06": 0.49}], "agreement": {"margin": 0.03, "all methods": {"on_each_member's_sign": {"agree": 3, "disagree": 0}, "on_each_pair's_order": {"agree": 2, "disagree": 0, "too_close_to_tell": 1}}, "RPBE against r²SCAN+rVV10": {"on_each_member's_sign": {"agree": 3, "disagree": 0}, "on_each_pair's_order": {"agree": 2, "disagree": 0, "too_close_to_tell": 1}, "mean_difference": 0.0333, "mean_absolute_difference_as_percent_of_the_mean_size": 5.2, "mean_absolute_difference_in_changes_between_members_as_percent_of_their_mean_size": 8.1}, "rev-vdW-DF2 against r²SCAN+rVV10": {"on_each_member's_sign": {"agree": 3, "disagree": 0}, "on_each_pair's_order": {"agree": 2, "disagree": 0, "too_close_to_tell": 1}, "mean_difference": -0.0667, "mean_absolute_difference_as_percent_of_the_mean_size": 10.3, "mean_absolute_difference_in_changes_between_members_as_percent_of_their_mean_size": 5.4}, "HSE06 against r²SCAN+rVV10": {"on_each_member's_sign": {"agree": 3, "disagree": 0}, "on_each_pair's_order": {"agree": 2, "disagree": 0, "too_close_to_tell": 1}, "mean_difference": 0.09, "mean_absolute_difference_as_percent_of_the_mean_size": 13.9, "mean_absolute_difference_in_changes_between_members_as_percent_of_their_mean_size": 2.7}}}, {"quantity": "the energy to take off ZnX₂(g), in eV", "methods_and_checks": ["r²SCAN+rVV10. Each value is one local removal from the lowest structure that a search found, with ligands from within 5 Å. What stays behind was only relaxed, so a value is an upper bound, and can jump by several eV between members with the atom that was within reach and how well its hole heals. All the methods share those structures, so their agreement doesn't make such a jump a trend in etching. None has been checked against a measurement. RPBE, rev-vdW-DF2 and HSE06 are single points on the r²SCAN+rVV10 structures and lattice, and of those only rev-vdW-DF2 has dispersion. The cell keeps the untreated lattice, so a modified layer can be strained. Energies have no zero-point, thermal or spin–orbit terms, and none is a barrier."], "members": [{"member": "F", "note": "Bonds cut: 3 Zn–O and 1 Zn–F. It had 1 of its 2 ligands, and took 1 from other atoms.", "r²SCAN+rVV10": 3.72, "RPBE": 2.16, "rev-vdW-DF2": 3.16, "HSE06": 3.11}, {"member": "Cl", "note": "Bonds cut: 3 Zn–O and 3 Zn–Cl. It had 1 of its 2 ligands, and took 1 from other atoms. With the rest in its lowest known form it would be 3.71 eV in r²SCAN+rVV10.", "r²SCAN+rVV10": 3.93, "RPBE": 2.27, "rev-vdW-DF2": 3.39, "HSE06": 3.14}, {"member": "Br", "note": "Bonds cut: 3 Zn–O and 3 Zn–Br. It had 1 of its 2 ligands, and took 1 from other atoms.", "r²SCAN+rVV10": 4.08, "RPBE": 2.31, "rev-vdW-DF2": 3.53, "HSE06": 3.21}], "agreement": {"margin": 0.03, "all methods": {"on_each_member's_sign": {"agree": 3, "disagree": 0}, "on_each_pair's_order": {"agree": 2, "disagree": 0, "too_close_to_tell": 1}}, "RPBE against r²SCAN+rVV10": {"on_each_member's_sign": {"agree": 3, "disagree": 0}, "on_each_pair's_order": {"agree": 3, "disagree": 0}, "mean_difference": -1.66, "mean_absolute_difference_as_percent_of_the_mean_size": 42.5, "mean_absolute_difference_in_changes_between_members_as_percent_of_their_mean_size": 58.3}, "rev-vdW-DF2 against r²SCAN+rVV10": {"on_each_member's_sign": {"agree": 3, "disagree": 0}, "on_each_pair's_order": {"agree": 3, "disagree": 0}, "mean_difference": -0.55, "mean_absolute_difference_as_percent_of_the_mean_size": 14.1, "mean_absolute_difference_in_changes_between_members_as_percent_of_their_mean_size": 5.6}, "HSE06 against r²SCAN+rVV10": {"on_each_member's_sign": {"agree": 3, "disagree": 0}, "on_each_pair's_order": {"agree": 2, "disagree": 0, "too_close_to_tell": 1}, "mean_difference": -0.757, "mean_absolute_difference_as_percent_of_the_mean_size": 19.4, "mean_absolute_difference_in_changes_between_members_as_percent_of_their_mean_size": 72.2}}}, {"quantity": "the energy to take off H₂O(g), in eV", "methods_and_checks": ["r²SCAN+rVV10. Each value is one local removal from the lowest structure that a search found, with ligands from within 5 Å. What stays behind was only relaxed, so a value is an upper bound, and can jump by several eV between members with the atom that was within reach and how well its hole heals. All the methods share those structures, so their agreement doesn't make such a jump a trend in etching. None has been checked against a measurement. RPBE, rev-vdW-DF2 and HSE06 are single points on the r²SCAN+rVV10 structures and lattice, and of those only rev-vdW-DF2 has dispersion. The cell keeps the untreated lattice, so a modified layer can be strained. Energies have no zero-point, thermal or spin–orbit terms, and none is a barrier."], "members": [{"member": "F", "note": "Bonds cut: 1 O–H and 3 Zn–O. It had 1 of its 2 ligands, and took 1 from other atoms.", "r²SCAN+rVV10": 1.77, "RPBE": 1.21, "rev-vdW-DF2": 1.67, "HSE06": 1.63}, {"member": "Cl", "note": "Bonds cut: 3 Zn–O and 2 O–H. It had none of its 2 ligands, and took 2 from other atoms. With the rest in its lowest known form it would be 2.21 eV in r²SCAN+rVV10.", "r²SCAN+rVV10": 3.35, "RPBE": 2.22, "rev-vdW-DF2": 2.91, "HSE06": 3.01}, {"member": "Br", "note": "Bonds cut: 3 Zn–O and 2 O–H. It had none of its 2 ligands, and took 2 from other atoms.", "r²SCAN+rVV10": 3.34, "RPBE": 2.2, "rev-vdW-DF2": 2.9, "HSE06": 3.0}], "agreement": {"margin": 0.03, "all methods": {"on_each_member's_sign": {"agree": 3, "disagree": 0}, "on_each_pair's_order": {"agree": 2, "disagree": 0, "too_close_to_tell": 1}}, "RPBE against r²SCAN+rVV10": {"on_each_member's_sign": {"agree": 3, "disagree": 0}, "on_each_pair's_order": {"agree": 2, "disagree": 0, "too_close_to_tell": 1}, "mean_difference": -0.943, "mean_absolute_difference_as_percent_of_the_mean_size": 33.5, "mean_absolute_difference_in_changes_between_members_as_percent_of_their_mean_size": 36.7}, "rev-vdW-DF2 against r²SCAN+rVV10": {"on_each_member's_sign": {"agree": 3, "disagree": 0}, "on_each_pair's_order": {"agree": 2, "disagree": 0, "too_close_to_tell": 1}, "mean_difference": -0.327, "mean_absolute_difference_as_percent_of_the_mean_size": 11.6, "mean_absolute_difference_in_changes_between_members_as_percent_of_their_mean_size": 21.5}, "HSE06 against r²SCAN+rVV10": {"on_each_member's_sign": {"agree": 3, "disagree": 0}, "on_each_pair's_order": {"agree": 2, "disagree": 0, "too_close_to_tell": 1}, "mean_difference": -0.273, "mean_absolute_difference_as_percent_of_the_mean_size": 9.7, "mean_absolute_difference_in_changes_between_members_as_percent_of_their_mean_size": 12.7}}}]}